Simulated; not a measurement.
{"property": "nucleation of a metal on a surface: a small cluster, flat against heaped", "metal": "Bi", "atoms": 4, "substrate": "bare Si(100), with buckled dimers (p(2×2))", "series": ["Bi clusters on bare Si(100), with buckled dimers (p(2×2)), by the number of atoms", "Clusters of 4 atoms on bare Si(100), with buckled dimers (p(2×2)), by the metal", "Clusters of 4 Bi atoms, by the substrate"], "slab": "The slab was cut from the bulk crystal, with 7 atomic layers and an H-capped back. The lowest 2 layers and their H are held. Its cell has 72 atoms. The p(2×2) buckling stands in for the real face's closely related c(4×2).", "method": "Plane-wave PAW DFT, with a dipole correction, a 2×2 k-mesh shifted off Γ and 0.03 eV of Gaussian smearing, from which the energies are extrapolated to none. r²SCAN+rVV10 (cutoff 510 eV) chose the structures. PBEsol (510 eV) and rev-vdW-DF2 (510 eV) relaxed those again wherever they give a value, with no wider search. All are on r²SCAN+rVV10's lattice. HSE06+D3(BJ) (510 eV) gives single points on r²SCAN+rVV10's structures. In the DFT code each final energy had a search for lower electronic states with collinear spins, which doesn't try every magnetic order. There is no spin–orbit, zero-point or thermal term, and no vibrations were calculated. The free atom is in each method's lowest state, which needn't be the real atom's.", "search": "The learned potentials PET-MAD-S v1.6.0 and PET-OMat-S v1.0.0 (with D3) and a third one relaxed 450 random, grown and altered starts, and any that split or came within 4.3 Å of its periodic image was dropped. r²SCAN+rVV10 at 450 eV on a 1×1 k-mesh shifted off Γ began to relax 17 of their low structures, and went on with 2, of which 2 had the full settings. A potential also chose some of the relaxations' steps, but every structure here ends on DFT's own forces (at most 0.06 eV/Å, or 0.08 in the other relaxed methods). In PBEsol the lone adatom is a lower one, at another site or spin than the one that is printed, from a separate search for its diffusion in the same cell. The clusters had no such search, so that is left out of the agreement on the binding's sign.", "definitions": "A cluster is heaped if an atom sits on top of others, or stands over 1.2 Å above one and clearly further from the slab, so an upright one counts. Any other is called flat, and can be tilted, puckered or even three-dimensional. Either may be a saddle. One under which a bond of the slab has parted counts apart, as reacted. Reactions, alloying and defects weren't searched for. But for their difference, the energies are of the lower of flat and heaped, and a positive binding is a gain.", "known_errors": "This method missed our own marks against measurements. In r²SCAN+rVV10, dimers' binding on metals had a median error of 47% (0.09 eV; always guessing the measured median gives 34%), too strong in 6 of 14, with the right sign in 10 of 11 changes over 0.1 eV. Lone atoms' binding, nearly all on metals, had a median error of 26% (0.53 eV; always guessing the measured median gives 15%), too strong in 21 of 26, with the right sign in 48 of 62 changes over 0.1 eV. Whether the flat cluster of six is the lower gave the observed wetting in 50 of 59 pairs, and wrongly said 'wets' in 9 and 'does not wet' in 0, while guessing that metals alone are wetted gets 50. No nitride, silica or passivated face was among these. A search of twice the effort from another seed, on 25 random pairs of this sort, ended over 0.1 eV lower for 8 of 129 structures and as much higher for 1 (by at most 1.2 eV, or 11% of that one's binding against free atoms). It found 6 forms that the first hadn't, and missed 3. With a denser mesh (and a metal one layer thicker) or a wider sheet, the binding per atom of 12 clusters of four against free atoms moved by at most 0.09 eV (2%). Heaped less flat moved by at most 0.11 eV (10% of its mean size), but for one case whose new search missed the lowest heap, by 2.0 eV.", "doubts": ["Some of these results are doubtful; see the notes after them."], "energies_eV": {"heaped less flat, for the whole cluster (positive if flat is lower)": {"r²SCAN+rVV10": 0.73, "PBEsol": 0.7, "rev-vdW-DF2": 0.54, "HSE06+D3(BJ)": 0.64}, "binding per atom, against lone adatoms": {"r²SCAN+rVV10": 0.52, "PBEsol": 0.53, "rev-vdW-DF2": 0.63, "HSE06+D3(BJ)": 0.61}, "binding of the last atom, against a lone adatom": {"r²SCAN+rVV10": 0.52, "PBEsol": 0.58, "rev-vdW-DF2": 0.77}, "binding per atom, against free atoms": {"r²SCAN+rVV10": 3.25, "PBEsol": 3.52, "rev-vdW-DF2": 3.38, "HSE06+D3(BJ)": 3.45}, "binding against two clusters, of 2 and 2 atoms": {"r²SCAN+rVV10": -0.75, "PBEsol": -0.74, "rev-vdW-DF2": -0.6, "HSE06+D3(BJ)": -0.57}}, "agreement_on_the_sign": {"heaped less flat, for the whole cluster (positive if flat is lower)": "all 4 methods agree", "binding per atom, against lone adatoms": "all 3 methods agree"}, "structures_in_r²SCAN+rVV10": {"surface_cell_ang": [[10.87, 0.0], [0.0, 10.87]], "flat": {"shape": "planar", "raised_atoms": 0, "distances_between_neighbours_ang": [3.01, 3.07, 3.07], "each_atom's_nearest_in_the_slab_ang": ["Si 2.71", "Si 2.71", "Si 2.68, Si 2.74", "Si 2.67, Si 2.75"], "heights_over_the_clean_slab's_highest_atom_but_H_ang": [2.33, 2.33, 2.06, 2.06], "largest_move_of_a_slab_atom_but_H_ang": 0.5, "bader_charge_e": 0.2, "atoms'_Hirshfeld_moments_muB": [0.0, 0.0, 0.0, 0.0], "moment_of_the_cell_muB": 0.0, "highest_filled_and_lowest_empty_level_on_the_mesh_from_the_vacuum_eV": [-4.57, -3.7], "binding_within_the_cluster_lifted_off_and_frozen_eV": 4.86, "binding_of_that_frozen_cluster_to_the_slab_eV": 8.13, "distance_to_its_periodic_image_ang": 6.9, "atoms_from_its_middle_ang": ["Bi 0.45 -1.45 0.14", "Bi -0.43 1.43 0.13", "Bi 2.33 2.74 -0.14", "Bi -2.34 -2.71 -0.14"], "nearest_slab_atoms_ang": ["Si -1.83 -3.58 -2.61", "Si 1.83 3.62 -2.62", "Si 0.79 -0.92 -2.50", "Si -0.77 0.89 -2.50", "Si 3.41 1.87 -2.49", "Si -3.47 -1.88 -2.50"]}, "heaped": {"shape": "three-dimensional", "raised_atoms": 1, "distances_between_neighbours_ang": [3.01, 3.01, 3.02, 3.02], "each_atom's_nearest_in_the_slab_ang": ["Si 2.76, Si 2.77", "Si 2.68", "Si 4.30", "Si 2.68"], "heights_over_the_clean_slab's_highest_atom_but_H_ang": [1.7, 2.04, 3.52, 2.05], "largest_move_of_a_slab_atom_but_H_ang": 0.55, "atoms'_Hirshfeld_moments_muB": [0.0, 0.0, 0.0, 0.0], "moment_of_the_cell_muB": 0.0, "highest_filled_and_lowest_empty_level_on_the_mesh_from_the_vacuum_eV": [-4.72, -3.99], "binding_within_the_cluster_lifted_off_and_frozen_eV": 5.59, "binding_of_that_frozen_cluster_to_the_slab_eV": 6.67, "distance_to_its_periodic_image_ang": 6.9, "atoms_from_its_middle_ang": ["Bi 2.03 -2.02 -0.63", "Bi -0.10 2.24 -0.29", "Bi 0.33 -0.34 1.20", "Bi -2.26 0.12 -0.28"], "nearest_slab_atoms_ang": ["Si 1.03 1.54 -2.60", "Si -1.61 -1.02 -2.62", "Si 0.18 -2.63 -2.59", "Si 2.69 -0.20 -2.60"]}}, "states_in_HSE06+D3(BJ)": {"flat": {"moment_of_the_cell_muB": 0.0, "highest_filled_and_lowest_empty_level_on_the_mesh_from_the_vacuum_eV": [-4.73, -3.49]}, "heaped": {"moment_of_the_cell_muB": 0.0, "highest_filled_and_lowest_empty_level_on_the_mesh_from_the_vacuum_eV": [-4.88, -3.8]}, "clean slab": {"band_edges_from_the_vacuum_on_a_2x2_mesh_through_Gamma_eV": [-5.52, -4.79]}, "D3's_part_of_heaped_less_flat_which_can_jump_with_coordination_eV": -0.12}, "lone_adatom": {"binding_against_the_free_atom_eV": {"r²SCAN+rVV10": 2.73, "PBEsol": 2.99, "rev-vdW-DF2": 2.75, "HSE06+D3(BJ)": 2.84}, "in_r²SCAN+rVV10": {"each_atom's_nearest_in_the_slab_ang": ["Si 2.66, Si 2.68"], "heights_over_the_clean_slab's_highest_atom_but_H_ang": [2.02], "largest_move_of_a_slab_atom_but_H_ang": 0.47, "bader_charge_e": 0.13, "atoms'_Hirshfeld_moments_muB": [0.8], "moment_of_the_cell_muB": 1.0, "highest_filled_and_lowest_empty_level_on_the_mesh_from_the_vacuum_eV": [-4.9, -4.37]}}, "free_atom's_unpaired_electrons": {"r²SCAN+rVV10": 3.0, "PBEsol": 3.0, "rev-vdW-DF2": 3.0, "HSE06+D3(BJ)": 3.0}, "clean_slab_in_r²SCAN+rVV10": {"band_edges_from_the_vacuum_on_a_2x2_mesh_through_Gamma_eV": [-5.36, -4.98]}, "other_runs": "Those of the lone adatom, the clean slab and the other references are in this pair's record of two atoms, and each smaller cluster's in its own.", "notes_on_the_results": {"doubts": ["The program questioned the state or energy of the lone adatom in HSE06+D3(BJ) (dispersion_reference_change), the flat cluster in HSE06+D3(BJ) (dispersion_reference_change), the heaped cluster in HSE06+D3(BJ) (dispersion_reference_change) and the clean slab in HSE06+D3(BJ) (dispersion_reference_change)."]}, "run_times": ["relaxations with a learned potential, and not DFT, 5 runs (76 atoms): 1 to 9 s each on one shared H100.", "search for a cluster's structures on the learned potential PET-MAD-S v1.6.0 (76 atoms): 313 s on 8 vCPUs (Intel Xeon).", "search for a cluster's structures on the learned potential PET-OMat-S v1.0.0 (76 atoms): 309 s on 8 vCPUs (AMD EPYC).", "r²SCAN+rVV10 points of a first look at a cluster, in the DFT code, 9 runs (76 atoms): 10 to 20 s each on one H100.", "r²SCAN+rVV10 points of a first look at a cluster (first steps chosen on PET-OMat-S v1.0.0, corrected to them), in the DFT code, 4 runs (76 atoms): 16 to 40 s each on one H100.", "r²SCAN+rVV10 points of a first look at a cluster (first steps chosen on PET-MAD-S v1.6.0, corrected to them), in the DFT code, 4 runs (76 atoms): 19 to 22 s each on one H100.", "r²SCAN+rVV10 points that relax a cluster, in the DFT code (76 atoms): 9 s on one H100.", "r²SCAN+rVV10 points that relax a cluster, with the search for lower states, in the DFT code (76 atoms): 17 s on one H100.", "r²SCAN+rVV10 points that relax a cluster, with the search for lower states (first steps chosen on PET-OMat-S v1.0.0, corrected to them), in the DFT code (76 atoms): 20 s on one H100.", "PBEsol points that relax a cluster, with the search for lower states, in the DFT code (76 atoms): 13 s on one H100.", "rev-vdW-DF2 points that relax a cluster, with the search for lower states, in the DFT code (76 atoms): 20 s on one H100.", "HSE06+D3(BJ) single point of a cluster on its slab, with the search for lower states, in the DFT code, 2 runs (76 atoms): 29 to 30 s each on one H100.", "r²SCAN+rVV10 single points of a cluster lifted off its slab, with the search for lower states, in the DFT code, 2 runs (4 atoms): 14 s each on one H100.", "PBEsol points that relax a cluster, with the search for lower states (first steps chosen on PET-OMat-S v1.0.0, corrected to them), in the DFT code (76 atoms): 34 s on one H100.", "rev-vdW-DF2 points that relax a cluster, with the search for lower states (first steps chosen on PET-OMat-S v1.0.0, corrected to them), in the DFT code (76 atoms): 25 s on one H100."]}